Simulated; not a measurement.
{"property": "nucleation of a metal on a surface: a small cluster, flat against heaped", "metal": "Pd", "atoms": 5, "substrate": "bare RuO₂(110)", "series": ["Pd clusters on bare RuO₂(110), by the number of atoms", "Clusters of 5 atoms on bare RuO₂(110), by the metal", "Clusters of 5 Pd atoms, by the substrate"], "slab": "The slab was cut from the bulk crystal, with 3 trilayers. The lowest is held at the bulk's places. Its cell has 108 atoms. This slab's lowest state is magnetic in r²SCAN+rVV10, and more weakly so in RPBE, which wasn't checked against a measurement.", "method": "Plane-wave PAW DFT, with a dipole correction, a 3×3 k-mesh and 0.15 eV of Gaussian smearing, from which the energies are extrapolated to none. PBEsol (cutoff 510 eV) chose the structures. r²SCAN+rVV10 (570 eV) and RPBE (510 eV) relaxed those again wherever they give a value, with no wider search. All are on r²SCAN+rVV10's lattice. In the DFT code each final energy had a search for lower electronic states with collinear spins, which doesn't try every magnetic order. There is no spin–orbit, zero-point or thermal term, and no vibrations were calculated. The free atom is in each method's lowest state, which needn't be the real atom's.", "search": "The learned potentials PET-MAD-S v1.6.0 and PET-OMat-S v1.0.0 (with D3) and a third one relaxed 470 random, grown and altered starts, and any that split or came within 4.3 Å of its periodic image was dropped. PBEsol at 450 eV on a 2×2 k-mesh shifted off Γ began to relax 17 of their low structures, and went on with 4, of which 2 had the full settings. A potential also chose some of the relaxations' steps, but every structure here ends on DFT's own forces (at most 0.06 eV/Å, or 0.08 in the other relaxed methods).", "definitions": "A cluster is heaped if an atom sits on top of others, or stands over 1.2 Å above one and clearly further from the slab, so an upright one counts. Any other is called flat, and can be tilted, puckered or even three-dimensional. Either may be a saddle. One under which a bond of the slab has parted counts apart, as reacted. Reactions, alloying and defects weren't searched for. But for their difference, the energies are of the lower of flat and heaped, and a positive binding is a gain.", "known_errors": "This method missed our own marks against measurements. In r²SCAN+rVV10, dimers' binding on metals had a median error of 47% (0.09 eV; always guessing the measured median gives 34%), too strong in 6 of 14, with the right sign in 10 of 11 changes over 0.1 eV. Lone atoms' binding, nearly all on metals, had a median error of 26% (0.53 eV; always guessing the measured median gives 15%), too strong in 21 of 26, with the right sign in 48 of 62 changes over 0.1 eV. Whether the flat cluster of six is the lower gave the observed wetting in 50 of 59 pairs, and wrongly said 'wets' in 9 and 'does not wet' in 0, while guessing that metals alone are wetted gets 50. No nitride, silica or passivated face was among these. A search of twice the effort from another seed, on 25 random pairs of this sort, ended over 0.1 eV lower for 8 of 129 structures and as much higher for 1 (by at most 1.2 eV, or 11% of that one's binding against free atoms). It found 6 forms that the first hadn't, and missed 3. With a denser mesh (and a metal one layer thicker) or a wider sheet, the binding per atom of 12 clusters of four against free atoms moved by at most 0.09 eV (2%). Heaped less flat moved by at most 0.11 eV (10% of its mean size), but for one case whose new search missed the lowest heap, by 2.0 eV.", "doubts": ["Bulk Pd is magnetic in r²SCAN+rVV10 and RPBE, which the real metal isn't.", "Some of these results are doubtful; see the notes after them."], "energies_eV": {"heaped less flat, for the whole cluster (positive if flat is lower)": {"PBEsol": -0.82, "r²SCAN+rVV10": -0.91, "RPBE": -0.84}, "binding per atom, against lone adatoms": {"PBEsol": 0.95, "r²SCAN+rVV10": 0.85, "RPBE": 0.67}, "binding of the last atom, against a lone adatom": {"PBEsol": 1.45, "r²SCAN+rVV10": 1.45, "RPBE": 1.29}, "energy per atom over the bulk metal": {"PBEsol": 0.99, "r²SCAN+rVV10": 0.98, "RPBE": 0.8}, "binding per atom, against free atoms": {"PBEsol": 3.45, "r²SCAN+rVV10": 3.46, "RPBE": 2.29}, "binding against two clusters, of 3 and 2 atoms": {"PBEsol": 2.28, "r²SCAN+rVV10": 2.02, "RPBE": 1.87}}, "agreement_on_the_sign": {"heaped less flat, for the whole cluster (positive if flat is lower)": "all 3 methods agree", "binding per atom, against lone adatoms": "all 3 methods agree"}, "structures_in_PBEsol": {"surface_cell_ang": [[11.25, 0.0], [-4.16, 10.45]], "flat": {"shape": "planar", "raised_atoms": 0, "distances_between_neighbours_ang": [2.51, 2.52, 2.55, 2.57, 2.64], "each_atom's_nearest_in_the_slab_ang": ["O 2.08", "O 2.07", "O 2.05", "O 2.07", "O 2.07"], "heights_over_the_clean_slab's_highest_atom_but_H_ang": [1.11, 1.13, 1.07, 1.1, 1.06], "largest_move_of_a_slab_atom_but_H_ang": 0.24, "bader_charge_e": 1.05, "atoms'_Hirshfeld_moments_muB": [0.0, 0.0, 0.0, 0.0, 0.0], "moment_of_the_cell_muB": 3.3, "work_function_eV": 4.92, "binding_within_the_cluster_lifted_off_and_frozen_eV": 8.13, "binding_of_that_frozen_cluster_to_the_slab_eV": 8.3, "distance_to_its_periodic_image_ang": 5.6, "atoms_from_its_middle_ang": ["Pd -0.87 2.43 0.02", "Pd -2.25 0.33 0.03", "Pd -0.16 -1.17 -0.02", "Pd 1.19 0.94 0.01", "Pd 2.10 -2.53 -0.03"], "nearest_slab_atoms_ang": ["O -1.09 -2.66 -1.09", "O 2.33 2.35 -0.97", "O -3.60 -0.88 -0.96", "O 1.52 -4.27 -1.00", "O -0.21 4.09 -1.05", "O 1.22 -2.02 -2.44", "Ru 3.19 -1.90 -2.33", "Ru -1.92 1.59 -2.28", "Ru 0.61 -0.15 -2.37", "O 0.05 1.74 -2.44", "O -1.35 -0.30 -2.47", "O 2.59 -0.05 -2.23", "O -2.58 3.48 -2.16", "O -3.90 1.49 -2.22", "O 3.83 -3.77 -2.24", "Ru 1.14 3.32 -2.25", "Ru 0.14 -3.63 -2.26", "Ru -2.45 -1.88 -2.25", "Ru 3.67 1.59 -2.18"]}, "heaped": {"shape": "three-dimensional", "raised_atoms": 1, "distances_between_neighbours_ang": [2.56, 2.56, 2.57, 2.57, 2.6, 2.6, 2.6, 2.6], "each_atom's_nearest_in_the_slab_ang": ["O 2.02", "O 2.02", "O 2.02", "O 2.02", "O 4.46"], "heights_over_the_clean_slab's_highest_atom_but_H_ang": [1.14, 1.14, 1.14, 1.14, 3.01], "largest_move_of_a_slab_atom_but_H_ang": 0.2, "bader_charge_e": 0.94, "atoms'_Hirshfeld_moments_muB": [0.0, 0.0, 0.0, 0.0, 0.0], "moment_of_the_cell_muB": 3.2, "work_function_eV": 4.71, "binding_within_the_cluster_lifted_off_and_frozen_eV": 10.37, "binding_of_that_frozen_cluster_to_the_slab_eV": 6.89, "distance_to_its_periodic_image_ang": 7.7, "atoms_from_its_middle_ang": ["Pd 0.34 -1.78 -0.37", "Pd 1.78 0.34 -0.37", "Pd -0.34 1.78 -0.37", "Pd -1.78 -0.34 -0.37", "Pd 0.00 0.00 1.49"], "nearest_slab_atoms_ang": ["O -0.40 -3.34 -1.44", "O -2.95 -1.60 -1.44", "O 2.95 1.60 -1.44", "O 0.40 3.34 -1.44", "Ru -1.27 0.86 -2.73", "Ru 1.27 -0.86 -2.73", "O 0.69 1.01 -2.86", "O -0.69 -1.01 -2.86", "O -1.93 2.74 -2.66", "O 3.26 -0.77 -2.66", "O 1.93 -2.74 -2.66", "O -3.26 0.77 -2.66", "Ru 1.77 2.61 -2.68", "Ru -1.77 -2.61 -2.67"]}}, "lone_adatom": {"binding_against_the_free_atom_eV": {"PBEsol": 2.5, "r²SCAN+rVV10": 2.61, "RPBE": 1.62}, "in_PBEsol": {"each_atom's_nearest_in_the_slab_ang": ["O 2.02"], "heights_over_the_clean_slab's_highest_atom_but_H_ang": [1.05], "largest_move_of_a_slab_atom_but_H_ang": 0.26, "bader_charge_e": 0.31, "atoms'_Hirshfeld_moments_muB": [0.0], "moment_of_the_cell_muB": 4.6, "work_function_eV": 5.0}}, "free_atom's_unpaired_electrons": {"PBEsol": 0.0, "r²SCAN+rVV10": 0.0, "RPBE": 0.0}, "bulk_metal_cohesive_energy_eV": {"PBEsol": 4.44, "r²SCAN+rVV10": 4.44, "RPBE": 3.09}, "clean_slab_in_PBEsol": {"work_function_eV": 5.39}, "other_runs": "Those of the lone adatom, the clean slab and the other references are in this pair's record of two atoms, and each smaller cluster's in its own.", "notes_on_the_results": {"doubts": ["The clean slab is magnetic in PBEsol, r²SCAN+rVV10 and RPBE, which may be an artefact, and the energies there include whatever of that magnetism the metal quenches."]}, "run_times": ["relaxations with a learned potential, and not DFT, 5 runs (113 atoms): 1 to 32 s each on one shared H100.", "search for a cluster's structures on the learned potential PET-MAD-S v1.6.0 (113 atoms): 837 s on 8 vCPUs (AMD EPYC).", "search for a cluster's structures on the learned potential PET-OMat-S v1.0.0 (113 atoms): 796 s on 8 vCPUs (AMD EPYC).", "PBEsol points of a first look at a cluster, in the DFT code, 9 runs (113 atoms): 13 to 23 s each on one H100.", "PBEsol points of a first look at a cluster (first steps chosen on PET-MAD-S v1.6.0, corrected to them), in the DFT code, 4 runs (113 atoms): 24 to 62 s each on one H100.", "PBEsol points of a first look at a cluster (first steps chosen on PET-OMat-S v1.0.0, corrected to them), in the DFT code, 4 runs (113 atoms): 20 to 28 s each on one H100.", "PBEsol points that relax a cluster, in the DFT code (113 atoms): 22 s on one H100.", "PBEsol points that relax a cluster, with the search for lower states (first steps chosen on PET-OMat-S v1.0.0, corrected to them), in the DFT code (113 atoms): 60 s on one H100.", "PBEsol points that relax a cluster, with the search for lower states (first steps chosen on PET-MAD-S v1.6.0, corrected to them), in the DFT code (113 atoms): 67 s on one H100.", "r²SCAN+rVV10 points that relax a cluster, with the search for lower states (first steps chosen on PET-OMat-S v1.0.0, corrected to them), in the DFT code (113 atoms): 92 s on one H100.", "RPBE points that relax a cluster, with the search for lower states (first steps chosen on PET-OMat-S v1.0.0, corrected to them), in the DFT code (113 atoms): 91 s on one H100.", "PBEsol single points of a cluster lifted off its slab, with the search for lower states, in the DFT code, 2 runs (5 atoms): 10 to 12 s each on one H100.", "r²SCAN+rVV10 points that relax a cluster, with the search for lower states (first steps chosen on PET-MAD-S v1.6.0, corrected to them), in the DFT code (113 atoms): 85 s on one H100.", "RPBE points that relax a cluster, with the search for lower states (first steps chosen on PET-MAD-S v1.6.0, corrected to them), in the DFT code (113 atoms): 87 s on one H100."]}